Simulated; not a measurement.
{"material": "Fd-3m NdPt₂(100) on I4₁/a SrZnF₄(001)", "family": "metals on semiconductors and insulators", "design": {"substrate": "SrZnF4", "film": "NdPt2", "fit": 1}, "method": "One abrupt interface between two stoichiometric slabs in vacuum, at 0 K, with the film strained to the substrate. Indices are on the axes of each space group's standard setting. Each crystal was relaxed beforehand in r²SCAN+rVV10 in VASP. The learned potential PET-MAD ranked its faces and endings, and with D3 chose the arrangement, and but for magnetic metals and some other magnets set the film's thinning and inner displacements and each slab's far face, which DFT holds as they are. r²SCAN+rVV10 in our DFT code (PAW, 480 eV, dipole correction) relaxed up to 6 Å on each side of the interface, and the same atoms of each slab alone, for up to three pairs of endings. The values are those of the pair with the highest work of separation less the cost of its two cuts, which is the potential's less what the bare slabs gain in DFT. Band edges are those of the unstrained bulk crystals in HSE06, plus any spin–orbit shift from r²SCAN in VASP, lined up by the atoms' potentials in each slab's middle, and followed to the interface along any field there.", "check_against_measurements": {"summary": "The barriers were compared with published measurements on 249 pairs, whatever face was measured and with a pair's two barriers related by its measured gap, and were 0.45 eV off for electrons and 0.53 for holes (root mean square), with the largest misses on wide gaps. Their differences between two substrates under one metal beat predicting none, though for electrons only narrowly without the gaps of over 5 eV, but those between two metals on one substrate didn't: they were 0.44 eV off against 0.38, though 70% of those measured at 0.2 eV or more had the right sign. The works were compared with those of 62 pairs, mostly from liquid drops on ceramics or glass and then raised by 28% (the median by which the solid metals' calculated surface energies exceed their liquids' measured surface tensions), and were 0.76 J/m² too high on average, most of all on nitrides, SiC and diamond, and their differences were worse than predicting none (1.04 against 0.54 J/m²). The dipole is unchecked. Where two metals' barriers were calculated to differ by 0.65 eV or more, the measured difference was typically a third of that, so a ranking of metals is the calculation's, and may not hold in real contacts. The 25 electron barriers that were calculated at 0.6 eV or less, with 1.5 eV or more for holes, were 0.5 eV too low on average. About a fifth of the library was added after this comparison: most of its magnets, ordered alloys and semimetals, every crystal of over 24 atoms, and those with Pr, Nd or a noble gas. Eleven electron barriers with those metals, seven of them Cr's, were then 0.77 eV off, or 0.43 without Cr on BN, which was 2.2 eV too low. Three more were stopped unfinished.", "properties": {"electron barrier": {"bar": "missed, with an error in a change of substrate of 0.63 eV, against a bar of 0.40 and 1.31 for predicting no change", "least_change_taken_as_resolved": "0.65 eV"}, "hole barrier": {"bar": "missed, with an error in a change of substrate of 0.80 eV, against a bar of 0.40 and 1.71 for predicting no change", "least_change_taken_as_resolved": "0.8 eV"}}, "failed": {"a barrier's change between two metals on one substrate": "an error of 0.44 eV, against a bar of 0.40 and 0.38 for predicting no change", "work of separation": "an error in a change of 1.04 J/m², against a bar of 0.45 and 0.54 for predicting no change"}}, "known_limit": "Against measurements of liquid metals on crystals with a gap, this method's works of separation did worse than predicting no change. They are those of ideal, clean faces, and can be many times the measured ones, above all on diamond, SiC and nitrides. Our DFT code often warns that a k-mesh, which is shifted off Γ, lacks the crystal's symmetry. For 107 bulk crystals with that warning, the HSE06 gaps were within 0.1 eV of VASP's. Its effect on the slabs is untested.", "warnings": ["The 4f electrons of Nd are held in the core, as for a trivalent atom, by pslibrary's PAW files with an added f projector that was set by agreement with VASP.", "Nothing tests how far the two crystals would react in time, or whether this interface could be grown. Other faces, endings or oxygen contents can give very different values."], "caution": "Some of these results are doubtful; see the notes after them.", "substrate": {"formula": "SrZnF4", "space_group": "I4_1/a", "lattice_lengths_A": [5.427, 5.427, 11.55], "face": "(001)", "cells_in_the_ending": 1, "outer_planes_before_relaxing": "F₂, SrZn at 1.0 Å, F₂ at 2.0 Å, F₂ at 2.9 Å", "on_the_relaxed_bare_face": "each element's outermost atom lies at a depth of 0.0 Å for F, 0.9 Å for Zn and 1.0 Å for Sr", "hse06_gap_eV": 7.66, "r2scan_rvv10_gap_without_spin_orbit_coupling_eV": 5.89, "spin_orbit_coupling_included": true, "bare_ionisation_energy_eV": 10.05, "bare_electron_affinity_eV": 2.39}, "film": {"formula": "NdPt2", "space_group": "Fd-3m", "lattice_lengths_A": [7.74, 7.74, 7.74], "face": "(100)", "cells_in_the_ending": 1, "outer_planes_before_relaxing": "Nd, Pt₂ at 1.0 Å, Nd at 1.9 Å, Pt₂ at 2.9 Å", "on_the_relaxed_bare_face": "each element's outermost atom lies at a depth of 0.0 Å for Nd and 0.9 Å for Pt", "note": "The lattice lengths are the unstrained crystal's, and the bare levels the strained film's.", "bare_work_function_eV": 3.01}, "fit": "1 cell of NdPt₂(100) on 1 of SrZnF₄(001), with [011] along [100], in 29.4 Å² and 60 atoms; the film is strained by −0.9% and −0.9% in the plane and +1.2% along its normal", "values": {"electron_barrier_eV": 0.31, "hole_barrier_eV": 7.34, "work_of_separation_J_per_m2": 1.78, "shortest_distance_across_A": 2.27, "interface_dipole_eV": 0.3}, "standard_errors": {"electron_barrier_eV": 0.2, "hole_barrier_eV": 0.2, "interface_dipole_eV": 0.2}, "definitions": {"electron_barrier_eV": "The substrate's conduction edge less the Fermi level.", "hole_barrier_eV": "The Fermi level less the substrate's valence edge.", "work_of_separation_J_per_m2": "The energy to part the interface into two relaxed slabs, with the film still strained.", "shortest_distance_across_A": "The shortest distance between an atom of the substrate and one of the film.", "interface_dipole_eV": "How far joining raises the film's levels against the substrate's, from where a common vacuum level puts them.", "standard_errors": "Rough allowances for tied endings, a field in a slab, charge in r²SCAN's bands or a semimetal's gap on the k-mesh. They aren't statistical, and leave out the method's own error."}, "search": ["the learned potential PET-MAD, with D3's dispersion, relaxed 48 placings of 3 pairs of endings, and has a work of separation of 2.29 J/m² for this one", "SrZnF₄ ends, before relaxing and in one cell of its face, in F₂, SrZn at 1.0 Å, F₂ at 2.0 Å, F₂ at 2.9 Å", "NdPt₂ ends, before relaxing and in one cell of its face, in Nd, Pt₂ at 1.0 Å, Nd at 1.9 Å, Pt₂ at 2.9 Å", "the potential has no spin, and was given La in place of Nd"], "other_endings": ["in the same DFT with NdPt₂ ending in Pt₂, Nd at 1.0 Å, Pt₂ at 1.9 Å, Nd at 2.9 Å, which ranks 0.24 J/m² behind: electron barrier 2.01 eV, hole barrier 5.65 eV, dipole −0.13 eV and work of separation 1.62 J/m², with a bare work function of 4.28 eV for NdPt₂ and Nd–F nearest across (its joined cell's furthest atom, of F, moved 2.46 Å; less sure, for a rearranged joined cell and the start of a reaction or of mixing)", "in the same DFT with NdPt₂ ending in Pt, Nd at 1.0 Å, Pt₂ at 1.9 Å, Nd at 2.9 Å (the cut goes through a plane of Pt₂, and leaves it partly filled, with Pt), which ranks 0.48 J/m² behind: electron barrier 1.95 eV, hole barrier 5.71 eV, dipole −0.62 eV and work of separation 1.43 J/m², with a bare work function of 3.73 eV for NdPt₂ and Nd–F nearest across (its joined cell's furthest atom, of F, moved 2.59 Å; less sure, for a rearranged joined cell and the start of a reaction or of mixing)"], "bonding": "shortest distance across 2.27 Å (Nd–F, the film's atom first); contacts within 1.17 times their covalent radii and 0.7 Å of both atoms' shortest: Nd–F 13.6 per nm² at 2.27–2.53 Å, Pt–Zn 6.8 per nm² at 2.45–2.48 Å", "structure": {"cell_A": [[5.427, 0.0, 0.0], [0.0, 5.427, 0.0], [0.0, 0.0, 46.08]], "symbols": "F F Sr Zn F F F F Sr Zn F F F F Sr Zn F F F F Sr Zn F F F F Sr Zn F F F F Sr Zn F F F F Sr Zn F F Pt Pt Nd Pt Pt Nd Pt Pt Nd Pt Pt Nd Pt Pt Nd Pt Pt Nd", "substrate_atoms": 42, "positions_from_the_learned_potential_A": [[1.06, 4.15, 7.08], [4.37, 1.28, 7.08], [2.71, 2.71, 8.03], [5.43, 5.43, 7.98], [4.06, 4.49, 8.98], [1.38, 0.93, 8.97], [1.4, 3.59, 9.95], [4.04, 1.83, 9.94], [2.71, 5.42, 10.9], [5.43, 2.71, 10.92], [4.53, 4.09, 11.91], [0.9, 1.33, 11.91], [3.62, 1.35, 12.81], [1.8, 4.08, 12.81], [0.0, 0.0, 13.81], [2.71, 2.71, 13.81], [1.35, 1.8, 14.81], [4.08, 3.62, 14.81], [4.08, 0.91, 15.69], [1.35, 4.52, 15.69], [0.0, 2.71, 16.7], [2.71, 0.0, 16.7], [1.8, 1.37, 17.7], [3.62, 4.06, 17.7], [0.91, 4.06, 18.58], [4.52, 1.37, 18.58], [2.71, 2.71, 19.58], [0.0, 0.0, 19.58], [4.06, 4.52, 20.59], [1.37, 0.91, 20.59], [1.49, 3.62, 21.57], [3.94, 1.81, 21.59], [2.7, 0.01, 22.51], [5.42, 2.74, 22.27], [4.68, 4.2, 23.3], [0.8, 1.33, 23.34], [2.85, 0.15, 25.16], [1.29, 3.88, 26.27], [5.32, 0.1, 25.19], [2.62, 5.25, 27.22], [0.12, 0.33, 27.62], [4.66, 2.31, 25.83], [1.58, 2.64, 39.0], [4.39, 2.64, 38.99], [0.27, 5.35, 38.75], [2.97, 4.01, 37.12], [2.97, 1.27, 37.12], [0.26, 2.64, 36.31], [4.34, 5.35, 35.18], [1.61, 5.35, 35.19], [2.97, 2.64, 34.24], [0.27, 1.27, 33.21], [0.24, 3.99, 33.22], [2.98, 5.36, 32.24], [1.67, 2.68, 31.3], [4.4, 2.6, 31.18], [0.26, 5.41, 30.15], [3.02, 4.0, 29.32], [2.85, 1.3, 29.27], [0.07, 2.72, 27.9]], "relaxed_positions_A": [[1.06, 4.15, 7.08], [4.37, 1.28, 7.08], [2.71, 2.71, 8.03], [5.43, 5.43, 7.98], [4.06, 4.49, 8.98], [1.38, 0.93, 8.97], [1.4, 3.59, 9.95], [4.04, 1.83, 9.94], [2.71, 5.42, 10.9], [5.43, 2.71, 10.92], [4.53, 4.09, 11.91], [0.9, 1.33, 11.91], [3.62, 1.35, 12.81], [1.8, 4.08, 12.81], [0.0, 0.0, 13.81], [2.71, 2.71, 13.81], [1.35, 1.8, 14.81], [4.08, 3.62, 14.81], [4.08, 0.91, 15.69], [1.35, 4.52, 15.69], [0.0, 2.71, 16.7], [2.71, 0.0, 16.7], [1.8, 1.37, 17.7], [3.62, 4.06, 17.7], [0.91, 4.06, 18.58], [4.52, 1.37, 18.58], [2.71, 2.71, 19.58], [0.0, 0.0, 19.58], [4.06, 4.52, 20.59], [1.37, 0.91, 20.59], [1.46, 3.6, 21.54], [3.94, 1.8, 21.53], [2.68, 0.01, 22.55], [5.4, 2.71, 22.35], [4.65, 4.17, 23.32], [0.69, 1.24, 23.33], [2.82, 0.22, 24.97], [1.35, 3.95, 26.32], [5.23, 0.07, 25.3], [2.59, 5.27, 27.29], [0.21, 0.4, 27.7], [4.82, 2.34, 25.9], [1.64, 2.63, 38.88], [4.46, 2.63, 38.87], [0.33, 5.33, 38.63], [3.04, 4.0, 37.0], [3.04, 1.26, 36.99], [0.33, 2.63, 36.19], [4.4, 5.34, 35.06], [1.67, 5.34, 35.06], [3.04, 2.63, 34.12], [0.34, 1.27, 33.14], [0.3, 3.98, 33.14], [3.03, 5.34, 32.2], [1.69, 2.69, 31.2], [4.44, 2.57, 31.16], [0.32, 5.39, 30.19], [3.12, 4.0, 29.32], [2.94, 1.28, 29.28], [0.23, 2.71, 27.97]], "largest_force_eV_per_A": 0.043}, "notes_on_the_results": {"warnings": ["The Fermi level has reached r²SCAN's own conduction band, whose carriers hold it back, so the barriers are less sure. The edges are read just behind the relaxed atoms.", "The joined cell has rearranged, moving an atom of Zn in SrZnF₄ by 3.5 Å, and another search could end elsewhere.", "The crystals have begun to react or mix, and the values include that. These atoms have lost at least half of their shortest bonds to their own crystal, and are bonded to the other: 1 F of SrZnF₄ (from Zn to Nd)."]}, "run_times": ["structure search with the learned potential PET-MAD and D3 (60 atoms): 170 s on 16 vCPUs (AMD EPYC).", "r²SCAN+rVV10 potentials and edges of a bulk crystal in our DFT code (12 atoms): 11 s on 16 vCPUs (Intel Xeon).", "HSE06 band edges of a bulk crystal in our DFT code (12 atoms): 19 s on 16 vCPUs (AMD EPYC).", "r²SCAN+rVV10 relaxation of a slab in our DFT code, 7 runs (18 to 60 atoms): 25 to 271 s each on 16 vCPUs (AMD EPYC).", "r²SCAN+rVV10 single point of a slab in our DFT code, 7 runs (18 to 60 atoms): 24 to 173 s each on 16 vCPUs (AMD EPYC, Intel Xeon)."]}